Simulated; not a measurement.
{"series": "Selective deposition: Mo(NMe₂)₄ [tetrakis(dimethylamido)molybdenum] on a layer of SiMe₂(NMe₂)₂ [bis(dimethylamino)dimethylsilane] on each surface", "what_changes": "the surface", "about": "These values are gathered from the members' own records, and the series may have further members that aren't given here. A pair of members is compared in the methods that have both. The methods disagree on it if two put it in opposite orders, each by more than any stated margin, and it's otherwise too close to tell if one is within that margin. Signs are counted likewise. A percentage is null where the mean size is within the margin. Agreement between methods doesn't show that they're right.", "quantities": [{"quantity": "the whole precursor's adsorption energy on the full layer, in eV", "methods_and_checks": ["Plane-wave PAW DFT on slabs in the DFT code. Learned potentials proposed the structures, r²SCAN+rVV10 converged them, and any other method is a single point on those. Energies have no zero-point terms. Each member has the fastest of its searched reactions, by transition-state theory at 250 °C and 10 Pa, so the sort can change along the series. A product can fall back until its by-product leaves, or until a further step uses it up, which is assumed to take a second. An H atom that splits off an arriving molecule on a metal is assumed not to return. The layer is one packing in a small periodic cell, on an ideal slab, and a missing molecule repeats in every cell. A real layer has a range of gaps, and boundaries and dirt, and can spread aside to make room. A co-reactant can also change it, as by hydrolysing a silane's remaining ligands. So these numbers don't say whether a real film grows. No barrier in a layer has been checked against a measurement. Forty cases on layers were searched again, from another seed and with twice the effort. In r²SCAN+rVV10, 76 bound states moved by 0.06 eV on average (5% of the binding), and three were lower by 0.2 to 0.9 eV. 126 reactions' tops moved by 0.15 eV (13% of their mean distance from the gas's level): 12 were lower by 0.2 to 1.3 eV, and 14 higher by 0.2 to 1.0. So the fastest rate at 250 °C moved over a hundredfold on 17 of 75 faces. Both searches share their potentials and their rules for sites, and can miss the same path. These are calculated steps on ideal slabs, and no forecast of whether or where a film grows, even where the methods agree. A rule that we built on such steps called 22 of 50 published cases of selective deposition rightly (44%), where always saying “no selectivity” gets 25."], "members": [{"member": "bare TiN(100)", "r²SCAN+rVV10": -0.77, "rev-vdW-DF2": -0.61, "optB88-vdW": -0.92}, {"member": "bare W(110)", "r²SCAN+rVV10": -0.67, "rev-vdW-DF2": -0.57, "optB88-vdW": -0.84}]}, {"quantity": "the energy of the fastest reaction's top on the full layer, from the reactants, in eV"}, {"quantity": "the whole precursor's adsorption energy on the layer with one molecule missing, in eV", "methods_and_checks": ["Plane-wave PAW DFT on slabs in the DFT code. Learned potentials proposed the structures, r²SCAN+rVV10 converged them, and any other method is a single point on those. Energies have no zero-point terms. Each member has the fastest of its searched reactions, by transition-state theory at 250 °C and 10 Pa, so the sort can change along the series. A product can fall back until its by-product leaves, or until a further step uses it up, which is assumed to take a second. An H atom that splits off an arriving molecule on a metal is assumed not to return. The layer is one packing in a small periodic cell, on an ideal slab, and a missing molecule repeats in every cell. A real layer has a range of gaps, and boundaries and dirt, and can spread aside to make room. A co-reactant can also change it, as by hydrolysing a silane's remaining ligands. So these numbers don't say whether a real film grows. No barrier in a layer has been checked against a measurement. Forty cases on layers were searched again, from another seed and with twice the effort. In r²SCAN+rVV10, 76 bound states moved by 0.06 eV on average (5% of the binding), and three were lower by 0.2 to 0.9 eV. 126 reactions' tops moved by 0.15 eV (13% of their mean distance from the gas's level): 12 were lower by 0.2 to 1.3 eV, and 14 higher by 0.2 to 1.0. So the fastest rate at 250 °C moved over a hundredfold on 17 of 75 faces. Both searches share their potentials and their rules for sites, and can miss the same path. These are calculated steps on ideal slabs, and no forecast of whether or where a film grows, even where the methods agree. A rule that we built on such steps called 22 of 50 published cases of selective deposition rightly (44%), where always saying “no selectivity” gets 25."], "members": [{"member": "bare TiN(100)", "r²SCAN+rVV10": -3.21, "rev-vdW-DF2": -2.56, "optB88-vdW": -2.91}, {"member": "bare W(110)", "r²SCAN+rVV10": -3.29, "rev-vdW-DF2": -2.7, "optB88-vdW": -2.7}]}, {"quantity": "the energy of the fastest reaction's top on the layer with one molecule missing, from the reactants, in eV"}]}